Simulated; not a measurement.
{"property": "how strain changes a point defect's energies", "host": "orthorhombic Si2N2O", "formula": "Si2N2O", "defect": "C on a site of N paired with C on a site of N", "symbol": "C_N–C_N", "method": "Plane-wave PAW DFT, in a supercell of 160 sites with one k-point away from Γ, Gaussian smearing of 0.01 eV and no symmetry, at 0 K and without vibrations, dispersion or spin–orbit coupling. Each charge starts from its own lowest site, structure and spin, which a search of many sites, rebonded shapes and random moves had found in r²SCAN and HSE06, without strain and with an older build. HSE06 relaxed the atoms to 0.005 eV/Å without strain, and to 0.01 at each strain of the series. DD-r²SCAN and r²SCAN each moved the atoms again, without strain. Each method has its own lattice and elastic constants, and its cutoff's middle is 510 eV in HSE06, 570 eV in DD-r²SCAN and 570 eV in r²SCAN. DD-r²SCAN is a dielectric-dependent global hybrid on r²SCAN, whose 31.1% of exact exchange is the inverse of r²SCAN's optical permittivity. Each relaxed cell was searched for lower electronic states, with an open shell's net spin held. A strained one starts from the unstrained structure and magnetic order, so another form may come lower under strain. Dipoles come from the stress less the perfect supercell's, averaged over the defect's own symmetry. Charged formation energies have Kumagai and Oba's correction, with r²SCAN's static permittivity and its slope in the strain. Their dipoles take the band edge's own slope, in place of the program's estimated offset.", "known_error": "Against measurements, and as a share of their mean size, HSE06 missed the volumes of 12 dopants in Si, Ge, GaAs and diamond by 20% on average, the pressure shifts of 16 levels in Si, Ge, GaAs and InP by 19%, and the traceless dipoles of 6 defects in Si and diamond by 26%, with every clear sign right. Most of those levels' shifts are largely the band's own. No other host was checked, and so no oxide or nitride.", "definitions": "Strain and stress are positive in tension. The conventional cell's a lies along x and its b in the plane of x and y, and tensors are listed as xx, yy, zz, yz, xz and xy. The elastic dipole is minus the formation energy's slope in the strain, with the atoms' chemical potentials fixed. The relaxation volume is that energy's slope in the pressure, where 1 Å³ is 6.24 meV/GPa. It's the crystal's change of volume at a fixed number of sites. An atom's listed neighbours are only its nearest, and may leave out bonds that are over about a tenth longer. A charged defect's values depend on where its electrons go, and have the Fermi level tied to the valence band's top unless they name the conduction band. Where a strain splits either edge, dipoles and slopes take its mean, while the series takes the highest valence state and the lowest conduction one. Under biaxial strain the crystal is a film on the named plane with a free face, and under uniaxial stress a bar along the named direction with free sides, both by linear elasticity. The values hold only for the printed form and its copies under the host's symmetry. Any form on an unlike site or along an unlike bond wasn't strained, though it can lie close in energy and have slopes of the other sign.", "notes": ["By the search it can also take the charge -2, at which it wasn't strained.", "All the methods share a supercell and k-point that needn't have the host's symmetry. Where an unpaired electron has nearly equal orbitals to choose from, that can pick one or turn the dipole."], "host_crystal": {"space_group": "Cmc2_1", "a_b_c_Å": {"HSE06": [8.887, 5.506, 4.857], "DD-r²SCAN": [8.832, 5.474, 4.829], "r²SCAN": [8.885, 5.501, 4.856]}, "volume_per_atom_Å3": {"HSE06": 11.88, "DD-r²SCAN": 11.67, "r²SCAN": 11.87}, "bulk_modulus_GPa": {"HSE06": 143, "DD-r²SCAN": 147, "r²SCAN": 134}, "elastic_constants_in_HSE06_GPa": {"C11": 337, "C12": 91, "C13": 59, "C22": 260, "C23": 39, "C33": 337, "C44": 143, "C55": 64, "C66": 80}, "band_gap_eV": {"HSE06": 6.59, "DD-r²SCAN": 8.2, "r²SCAN": 5.63}, "gap_under_pressure_meV_per_GPa": {"HSE06": 57.8, "DD-r²SCAN": 63.2, "r²SCAN": 66.4}, "dipole_to_add_per_unit_charge_for_the_conduction_band_in_HSE06_eV": [11.1, 5.8, 9.1, 0.0, 0.0, 0.0]}, "states": [{"charge": 2, "net_spin_μB": 0, "structure_in_HSE06": {"point_group_within_0.1_Å": "1", "in_words": "One C lies between the sites, with 1 C at 1.41 Å and 2 Si at 1.75 to 1.86 Å. One C has 1 C at 1.41 Å and 3 Si at 1.89 to 1.95 Å, and lies 0.49 Å from a site of N, which in the perfect crystal has 3 neighbours at a mean 1.72 Å. One Si lies between the sites, with 1 O at 1.58 Å and 2 N at 1.70 Å. A site of Si, which in the perfect crystal has 4 neighbours at a mean 1.70 Å, is empty, with 1 O at 1.67 Å and 2 N at 1.74 to 1.80 Å from its middle. A site of N, which in the perfect crystal has 3 neighbours at a mean 1.72 Å, is empty, with 2 Si at 1.92 to 1.96 Å from its middle. The host's other largest moves are Si by 0.43 Å and N by 0.39 Å.", "nearest_atoms_Å": ["Si 0.38 2.23 0.89", "C -0.09 -1.08 -0.52", "C -0.38 -2.46 -0.46", "O 1.83 1.91 0.34", "N -0.17 1.24 2.16", "N -0.68 2.69 -0.34", "Si -1.27 -1.23 0.78", "Si 0.26 -0.37 -2.20", "Si -1.00 -2.98 -2.17", "Si 0.26 -4.04 0.47", "N -0.41 3.79 1.93"]}, "Bader_charges_and_volumes_in_HSE06": "C -1.30 e and 17.3 Å³; C -1.65 e and 15.6 Å³; Si +3.19 e and 3.7 Å³; the perfect host's N -2.39 e and 17.4 Å³; the perfect host's O -1.69 e and 17.7 Å³; the perfect host's Si +3.24 e and 3.0 Å³", "elastic_dipole_eV": {"HSE06": [2.9, -7.9, 18.9, -0.8, -2.0, 0.0], "DD-r²SCAN": [2.2, -9.2, 19.5, -1.0, -2.3, -0.2], "r²SCAN": [2.2, -9.3, 18.1, -0.8, -2.3, -0.3]}, "relaxation_volume_Å3": {"HSE06": 4.2, "DD-r²SCAN": 3.4, "r²SCAN": 2.9}, "relaxation_volume_with_the_Fermi_level_at_the_conduction_band_Å3": {"HSE06": 22.8, "DD-r²SCAN": 23.7, "r²SCAN": 24.1}, "slopes_of_the_formation_energy": {"meV_per_%_of_biaxial_strain": {"(0 0 1)": {"HSE06": 105, "DD-r²SCAN": 122, "r²SCAN": 115}}, "meV_per_%_of_strain_under_uniaxial_stress": {"[1 0 0]": {"HSE06": -30, "DD-r²SCAN": -26, "r²SCAN": -27}}}}, {"charge": 0, "net_spin_μB": 2, "structure_in_HSE06": {"point_group_within_0.04_Å": "1", "in_words": "One C has 3 Si at 1.81 to 1.82 Å, and lies on a site of N, which in the perfect crystal has 3 neighbours at a mean 1.72 Å. One C has 3 Si at 1.80 to 1.81 Å, and lies on a site of N, which in the perfect crystal has 3 neighbours at a mean 1.72 Å. The largest moments, in μB, are 0.65 on C, 0.62 on C and 0.14 on Si.", "nearest_atoms_Å": ["C 0.34 1.40 -0.01", "C -0.32 -1.40 0.01", "Si 0.74 2.98 0.78", "Si 0.70 1.23 -1.77", "Si 0.71 -2.67 0.78", "Si -0.64 -1.52 -1.77", "Si -0.70 0.17 0.83"]}, "Bader_charges_and_volumes_in_HSE06": "C -2.24 e and 19.1 Å³; C -2.27 e and 19.2 Å³", "elastic_dipole_eV": {"HSE06": [5.7, 7.6, 12.5, 0.0, 0.1, -0.2], "DD-r²SCAN": [5.5, 7.3, 12.7, 0.0, 0.1, -0.2], "r²SCAN": [4.8, 6.6, 12.1, 0.0, 0.1, -0.3]}, "relaxation_volume_Å3": {"HSE06": 9.8, "DD-r²SCAN": 9.4, "r²SCAN": 9.5}, "slopes_of_the_formation_energy": {"meV_per_%_of_biaxial_strain": {"(0 0 1)": {"HSE06": -97, "DD-r²SCAN": -94, "r²SCAN": -85}}, "meV_per_%_of_strain_under_uniaxial_stress": {"[1 0 0]": {"HSE06": -15, "DD-r²SCAN": -14, "r²SCAN": -13}}}}, {"charge": -1, "net_spin_μB": 1, "structure_in_HSE06": {"point_group_within_0.04_Å": "1", "in_words": "One C has 3 Si at 1.75 to 1.76 Å, and lies on a site of N, which in the perfect crystal has 3 neighbours at a mean 1.72 Å. One C has 3 Si at 1.78 to 1.80 Å, and lies on a site of N, which in the perfect crystal has 3 neighbours at a mean 1.72 Å. The largest moments, in μB, are 0.51 on C and 0.15 on C.", "nearest_atoms_Å": ["C 0.36 1.37 0.00", "C -0.34 -1.37 0.00", "Si 0.67 1.23 -1.72", "Si 0.72 2.92 0.75", "Si -0.71 0.22 0.78", "Si 0.67 -2.63 0.76", "Si -0.66 -1.50 -1.75"]}, "Bader_charges_and_volumes_in_HSE06": "C -2.77 e and 21.2 Å³; C -2.39 e and 19.5 Å³", "elastic_dipole_eV": {"HSE06": [10.1, 7.7, 14.7, 0.2, -0.7, 0.7], "DD-r²SCAN": [10.1, 8.0, 15.0, 0.2, -0.9, 1.0], "r²SCAN": [9.8, 7.7, 14.9, 0.2, -0.5, 0.5]}, "relaxation_volume_Å3": {"HSE06": 11.9, "DD-r²SCAN": 11.8, "r²SCAN": 12.6}, "relaxation_volume_with_the_Fermi_level_at_the_conduction_band_Å3": {"HSE06": 2.6, "DD-r²SCAN": 1.7, "r²SCAN": 2.0}, "slopes_of_the_formation_energy": {"meV_per_%_of_biaxial_strain": {"(0 0 1)": {"HSE06": -135, "DD-r²SCAN": -141, "r²SCAN": -139}}, "meV_per_%_of_strain_under_uniaxial_stress": {"[1 0 0]": {"HSE06": -55, "DD-r²SCAN": -55, "r²SCAN": -56}}}}], "levels": [{"transition": "(+2/0)", "notes": ["In r²SCAN it lies outside the gap."], "above_the_valence_band_eV": {"HSE06": 0.59, "DD-r²SCAN": 1.23, "r²SCAN": -0.17}, "growth_of_its_distance_from_the_valence_band_meV_per_GPa": {"HSE06": 17, "DD-r²SCAN": 19, "r²SCAN": 21}, "growth_of_its_distance_from_the_conduction_band_meV_per_GPa": {"HSE06": 41, "DD-r²SCAN": 45, "r²SCAN": 46}}, {"transition": "(0/-1)", "above_the_valence_band_eV": {"HSE06": 2.46, "DD-r²SCAN": 3.52, "r²SCAN": 1.82}, "growth_of_its_distance_from_the_valence_band_meV_per_GPa": {"HSE06": 13, "DD-r²SCAN": 15, "r²SCAN": 20}, "growth_of_its_distance_from_the_conduction_band_meV_per_GPa": {"HSE06": 45, "DD-r²SCAN": 48, "r²SCAN": 47}}], "agreement_of_the_methods": "Each of the defect's volumes and slopes has 3 methods. Of the 15 that aren't close to zero, they agree on every sign, and their range is a median 12% of the largest size. They agree on the order of the charges' volumes.", "series_in_HSE06": {"hydrostatic_pressure": {"volume_change_%": [-1.5, 0.0, 1.5], "pressure_GPa": [2.08, 0.0, -2.21], "band_gap_eV": [6.716, 6.587, 6.467], "charge_+2": {"change_in_formation_energy_meV": [43, 0, -74], "the_same_at_the_conduction_band_meV": [301, 0, -315], "mean_distance_from_C_to_its_1_nearest_C_Å": [1.406, 1.407, 1.409]}, "charge_0": {"change_in_formation_energy_meV": [121, 0, -136], "mean_distance_from_C_to_its_3_nearest_Si_Å": [1.806, 1.81, 1.816]}, "charge_-1": {"change_in_formation_energy_meV": [157, 0, -161], "mean_distance_from_C_to_its_3_nearest_Si_Å": [1.769, 1.773, 1.778]}, "(+2/0)_above_the_valence_band_eV": [0.631, 0.592, 0.561], "(0/-1)_above_the_valence_band_eV": [2.497, 2.462, 2.437]}, "biaxial_strain_on_(0 0 1)": {"strain_%": [-2.0, -1.0, 0.0, 1.0, 2.0], "stress_GPa": [-6.86, -3.59, 0.0, 3.87, 7.85], "volume_change_per_unit_strain": 1.71, "band_gap_eV": [6.892, 6.735, 6.587, 6.447, 6.306], "rise_of_the_valence_top_beyond_its_mean_slope_meV": [-27, -7, 0, -6, -22], "charge_+2": {"change_in_formation_energy_meV": [-352, -141, 0, 66, 68], "the_same_at_the_conduction_band_meV": [258, 154, 0, -214, -495], "mean_distance_from_C_to_its_1_nearest_C_Å": [1.397, 1.402, 1.407, 1.414, 1.421]}, "charge_0": {"change_in_formation_energy_meV": [126, 78, 0, -110, -246], "mean_distance_from_C_to_its_3_nearest_Si_Å": [1.804, 1.807, 1.81, 1.816, 1.823]}, "charge_-1": {"change_in_formation_energy_meV": [254, 130, 0, -140, -292], "mean_distance_from_C_to_its_3_nearest_Si_Å": [1.768, 1.77, 1.773, 1.778, 1.784]}, "(+2/0)_above_the_valence_band_eV": [0.831, 0.701, 0.592, 0.504, 0.435], "(0/-1)_above_the_valence_band_eV": [2.59, 2.514, 2.462, 2.431, 2.415]}, "uniaxial_stress_along_[1 0 0]": {"strain_%": [-1.0, 0.0, 1.0], "stress_GPa": [-2.97, 0.0, 3.0], "volume_change_per_unit_strain": 0.53, "band_gap_eV": [6.659, 6.587, 6.501], "charge_+2": {"change_in_formation_energy_meV": [27, 0, -32], "the_same_at_the_conduction_band_meV": [170, 0, -204], "mean_distance_from_C_to_its_1_nearest_C_Å": [1.405, 1.407, 1.41]}, "charge_0": {"change_in_formation_energy_meV": [10, 0, -18], "mean_distance_from_C_to_its_3_nearest_Si_Å": [1.809, 1.81, 1.812]}, "charge_-1": {"change_in_formation_energy_meV": [51, 0, -59], "mean_distance_from_C_to_its_3_nearest_Si_Å": [1.772, 1.773, 1.774]}, "(+2/0)_above_the_valence_band_eV": [0.583, 0.592, 0.598], "(0/-1)_above_the_valence_band_eV": [2.503, 2.462, 2.422]}}, "run_times": ["HSE06 relaxation and search for lower states of the perfect supercell, in the DFT code (160 atoms): 24 s on one H200.", "HSE06 relaxation and search for lower states, in the DFT code, 3 runs (160 atoms): 25 to 37 s each on one H100.", "HSE06 relaxations and searches for lower states under strain of the perfect supercell, in the DFT code, 3 runs (160 atoms): 44 to 80 s each on one H200.", "HSE06 relaxations and searches for lower states under strain, in the DFT code, 3 runs (160 atoms): 135 to 200 s each on one H100.", "DD-r²SCAN relaxation and search for lower states of the perfect supercell, in the DFT code (160 atoms): 47 s on one H200.", "DD-r²SCAN relaxation and search for lower states, in the DFT code, 3 runs (160 atoms): 37 to 59 s each on one H100.", "r²SCAN relaxation and search for lower states of the perfect supercell, in the DFT code (160 atoms): 101 s on 8 vCPUs (AMD EPYC).", "r²SCAN relaxation and search for lower states, in the DFT code, 3 runs (160 atoms): 244 to 256 s each on 8 vCPUs (AMD EPYC 9755)."]}